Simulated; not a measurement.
{"formula": "La4NiAg3", "space_group": "Pmm2", "property": "magnetic ground state among collinear orders", "method": {"name": "r²SCAN", "program": "dft", "known_error": "On metals with no moment on V to Ni or in an f shell in our tests, it told rightly whether a magnet has a net moment or is an antiferromagnet in 4 of 7, gave moments to 7 of 18 that have no magnetic order, and made weak magnets' moments several times too large. Its competing phases and elements may have used any of our builds. Put on one zero, their energies agreed within 0.13 meV per atom in nine of ten, but about one magnetic run in fifty ended in another state."}, "notes": ["The moments are spins alone, and a site's is that within a sphere whose radius is about 0.4 of its atom's shortest bond.", "A label such as La1 counts that element's sites, in the structure's order.", "The polarisation is averaged over about 0.1 eV."], "caution": "Some of these results are doubtful; see the notes after them.", "structure": {"cell": {"a": 4.032, "b": 4.885, "c": 11.098}, "sites": [["La", "1a", 0, 0, 0], ["La", "1b", 0, 0.5, 0.3063], ["La", "1c", 0.5, 0, 0.5503], ["La", "1d", 0.5, 0.5, 0.8049], ["Ni", "1a", 0, 0, 0.7394], ["Ag", "1b", 0, 0.5, 0.594], ["Ag", "1c", 0.5, 0, 0.2375], ["Ag", "1d", 0.5, 0.5, 0.0884]], "relaxed_in": "r²SCAN", "starting_structure": "a guess, made by putting other elements into a known structure and scaling its cell"}, "values": {"magnetic_order": "ferromagnetic", "kind_of_order_is_decided_in_this_method": false, "net_moment_μB_per_formula_unit": 0.36, "magnetisation_T": 0.019, "site_moments_μB": {"La1": 0.07, "La4": 0.04, "Ni": 0.05}, "spin_polarisation_at_fermi_level_percent": 3, "list_of_orders": [{"order": "parallel spins", "energy_meV_per_magnetic_atom": 0}, {"order": "no moments", "energy_meV_per_magnetic_atom": 2.7}]}, "ground_state": {"method": "r²SCAN", "program": "dft", "energy_above_hull_meV_per_atom": 29}, "notes_on_the_results": {"notes": ["By their coarse meshes of k-points, the list's energies can be several meV off.", "The magnetic order is undecided, since the lowest states are too close to rank with confidence. One of them has no moments, and the values are for another. DFT often gives a metal weak moments that the real one lacks, so this one's may not be real.", "This is the lowest state found from nine collinear starts. The list's distances and energies, per magnetic atom, are from rougher runs with fewer k-points, on the structure relaxed from parallel spins. With the full k-points, and relaxed only where that promised a gain, the best other state lies 2.3 meV per magnetic atom higher. The atoms that count as magnetic here are half of the La and all of the Ni."]}}